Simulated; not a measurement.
{"material": "I4₁/amd YSi₂(103) on R-3m YOF(0001)", "family": "metals on semiconductors and insulators", "design": {"substrate": "YOF", "film": "YSi2", "fit": 1}, "method": "One abrupt interface between two stoichiometric slabs in vacuum, at 0 K, with the film strained to the substrate. Indices are on the axes of each space group's standard setting. Each crystal was relaxed beforehand in r²SCAN+rVV10 in VASP. The learned potential PET-MAD ranked its faces and endings, and with D3 chose the arrangement, and but for magnetic metals and some other magnets set the film's thinning and inner displacements and each slab's far face, which DFT holds as they are. r²SCAN+rVV10 in our DFT code (PAW, 480 eV, dipole correction) relaxed up to 6 Å on each side of the interface, and the same atoms of each slab alone, for up to three pairs of endings. The values are those of the pair with the highest work of separation less the cost of its two cuts, which is the potential's less what the bare slabs gain in DFT. Band edges are those of the unstrained bulk crystals in HSE06, plus any spin–orbit shift from r²SCAN in VASP, lined up by the atoms' potentials in each slab's middle, and followed to the interface along any field there.", "check_against_measurements": {"summary": "The barriers were compared with published measurements on 249 pairs, whatever face was measured and with a pair's two barriers related by its measured gap, and were 0.45 eV off for electrons and 0.53 for holes (root mean square), with the largest misses on wide gaps. Their differences between two substrates under one metal beat predicting none, though for electrons only narrowly without the gaps of over 5 eV, but those between two metals on one substrate didn't: they were 0.44 eV off against 0.38, though 70% of those measured at 0.2 eV or more had the right sign. The works were compared with those of 62 pairs, mostly from liquid drops on ceramics or glass and then raised by 28% (the median by which the solid metals' calculated surface energies exceed their liquids' measured surface tensions), and were 0.76 J/m² too high on average, most of all on nitrides, SiC and diamond, and their differences were worse than predicting none (1.04 against 0.54 J/m²). The dipole is unchecked. Where two metals' barriers were calculated to differ by 0.65 eV or more, the measured difference was typically a third of that, so a ranking of metals is the calculation's, and may not hold in real contacts. The 25 electron barriers that were calculated at 0.6 eV or less, with 1.5 eV or more for holes, were 0.5 eV too low on average. About a fifth of the library was added after this comparison: most of its magnets, ordered alloys and semimetals, every crystal of over 24 atoms, and those with Pr, Nd or a noble gas. Eleven electron barriers with those metals, seven of them Cr's, were then 0.77 eV off, or 0.43 without Cr on BN, which was 2.2 eV too low. Three more were stopped unfinished.", "properties": {"electron barrier": {"bar": "missed, with an error in a change of substrate of 0.63 eV, against a bar of 0.40 and 1.31 for predicting no change", "least_change_taken_as_resolved": "0.65 eV"}, "hole barrier": {"bar": "missed, with an error in a change of substrate of 0.80 eV, against a bar of 0.40 and 1.71 for predicting no change", "least_change_taken_as_resolved": "0.8 eV"}}, "failed": {"a barrier's change between two metals on one substrate": "an error of 0.44 eV, against a bar of 0.40 and 0.38 for predicting no change", "work of separation": "an error in a change of 1.04 J/m², against a bar of 0.45 and 0.54 for predicting no change"}}, "known_limit": "Against measurements of liquid metals on crystals with a gap, this method's works of separation did worse than predicting no change. They are those of ideal, clean faces, and can be many times the measured ones, above all on diamond, SiC and nitrides. Our DFT code often warns that a k-mesh, which is shifted off Γ, lacks the crystal's symmetry. For 107 bulk crystals with that warning, the HSE06 gaps were within 0.1 eV of VASP's. Its effect on the slabs is untested.", "warnings": ["Nothing tests how far the two crystals would react in time, or whether this interface could be grown. Other faces, endings or oxygen contents can give very different values."], "substrate": {"formula": "YOF", "space_group": "R-3m", "lattice_lengths_A": [3.786, 3.786, 18.832], "face": "(0001)", "cells_in_the_ending": 1, "outer_planes_before_relaxing": "F, Y at 1.0 Å, O at 1.6 Å", "on_the_relaxed_bare_face": "each element's outermost atom lies at a depth of 0.0 Å for F, 1.1 Å for Y and 1.6 Å for O", "hse06_gap_eV": 6.66, "r2scan_rvv10_gap_without_spin_orbit_coupling_eV": 5.47, "spin_orbit_coupling_included": true, "bare_ionisation_energy_eV": 7.53, "bare_electron_affinity_eV": 0.87}, "film": {"formula": "YSi2", "space_group": "I4_1/amd", "lattice_lengths_A": [3.953, 3.953, 14.593], "face": "(103)", "cells_in_the_ending": 1, "outer_planes_before_relaxing": "Si, YSi at 0.8 Å, YSi at 1.6 Å, Si at 2.3 Å", "on_the_relaxed_bare_face": "each element's outermost atom lies at a depth of 0.0 Å for Si and 0.8 Å for Y", "note": "The lattice lengths are the unstrained crystal's, and the bare levels the strained film's.", "bare_work_function_eV": 4.29}, "fit": "1 cell of YSi₂(103) on 3 of YOF(0001), with [010] along [1-210], in 37.2 Å² and 78 atoms; the film is strained by +4.6% and −4.2% in the plane and +0.6% along its normal", "values": {"electron_barrier_eV": 2.73, "hole_barrier_eV": 3.93, "work_of_separation_J_per_m2": 0.56, "shortest_distance_across_A": 2.33, "interface_dipole_eV": 0.69}, "standard_errors": {}, "definitions": {"electron_barrier_eV": "The substrate's conduction edge less the Fermi level.", "hole_barrier_eV": "The Fermi level less the substrate's valence edge.", "work_of_separation_J_per_m2": "The energy to part the interface into two relaxed slabs, with the film still strained.", "shortest_distance_across_A": "The shortest distance between an atom of the substrate and one of the film.", "interface_dipole_eV": "How far joining raises the film's levels against the substrate's, from where a common vacuum level puts them."}, "search": ["the learned potential PET-MAD, with D3's dispersion, relaxed 32 placings, and has a work of separation of 0.76 J/m² for this one", "YOF ends, before relaxing and in one cell of its face, in F, Y at 1.0 Å, O at 1.6 Å", "YSi₂ ends, before relaxing and in one cell of its face, in Si, YSi at 0.8 Å, YSi at 1.6 Å, Si at 2.3 Å"], "other_endings": [], "bonding": "shortest distance across 2.33 Å (Y–F, the film's atom first); contacts within 1.17 times their covalent radii and 0.7 Å of both atoms' shortest: Y–F 2.7 per nm² at 2.33 Å", "structure": {"cell_A": [[3.786, 0.0, 0.0], [-1.893, 9.836, 0.0], [0.0, 0.0, 44.8]], "symbols": "F Y O O Y F F Y O O Y F F Y O O Y F F Y O O Y F F Y O O Y F F Y O O Y F F Y O O Y F F Y O O Y F F Y O O Y F Si Si Y Y Si Si Si Si Y Y Si Si Si Si Y Y Si Si Si Si Y Y Si Si", "substrate_atoms": 54, "positions_from_the_learned_potential_A": [[1.9, 1.1, 6.97], [0.0, 2.19, 8.03], [0.0, 0.0, 8.6], [0.0, 2.19, 10.29], [1.89, 3.28, 10.85], [1.89, 1.09, 11.91], [1.89, 3.28, 13.27], [1.89, 1.09, 14.31], [0.0, 2.19, 14.87], [1.89, 1.09, 16.59], [0.0, 2.19, 17.14], [0.0, 0.0, 18.19], [-0.0, 2.19, 19.59], [1.89, 3.27, 20.62], [1.89, 1.09, 21.19], [1.89, 3.24, 22.96], [1.89, 1.07, 23.43], [0.0, 2.25, 24.86], [0.0, 4.38, 6.97], [1.89, 5.46, 8.03], [1.89, 3.28, 8.6], [1.89, 5.47, 10.29], [-0.0, 6.56, 10.85], [0.0, 4.37, 11.91], [-0.0, 6.56, 13.27], [0.0, 4.37, 14.31], [1.89, 5.46, 14.87], [-0.0, 4.37, 16.59], [1.89, 5.46, 17.14], [1.89, 3.28, 18.19], [1.89, 5.46, 19.6], [-0.0, 6.55, 20.57], [-0.0, 4.35, 21.21], [-0.0, 6.55, 22.81], [0.0, 4.42, 23.45], [1.89, 5.53, 24.43], [1.9, 7.65, 6.97], [0.0, 8.74, 8.03], [0.0, 6.56, 8.6], [0.0, 8.74, 10.29], [3.79, 0.0, 10.85], [1.89, 7.65, 11.91], [1.89, 9.84, 13.27], [1.89, 7.65, 14.31], [0.0, 8.74, 14.87], [1.89, 7.65, 16.59], [0.0, 8.74, 17.14], [0.0, 6.56, 18.19], [-0.0, 8.75, 19.58], [-0.0, 0.02, 20.58], [1.89, 7.67, 21.15], [-0.0, 0.05, 22.91], [1.89, 7.63, 23.35], [-0.0, 8.65, 24.38], [1.9, 8.37, 37.83], [0.01, 2.73, 37.21], [0.0, 6.2, 37.02], [1.9, 0.47, 36.38], [1.9, 3.9, 36.53], [1.9, 7.97, 35.56], [1.9, 5.63, 34.83], [1.9, 9.77, 34.04], [0.01, 3.33, 34.08], [0.0, 7.52, 33.26], [1.9, 1.1, 33.32], [1.9, 5.2, 32.55], [1.9, 2.92, 31.8], [1.9, 7.01, 31.01], [0.0, 0.63, 31.06], [0.01, 4.78, 30.24], [0.01, 8.21, 30.31], [1.89, 2.49, 29.49], [1.9, 0.2, 28.8], [1.9, 4.17, 27.79], [1.9, 7.66, 28.02], [0.01, 1.86, 27.08], [0.01, 5.38, 27.19], [0.01, 9.45, 26.56]], "relaxed_positions_A": [[1.9, 1.1, 6.97], [0.0, 2.19, 8.03], [0.0, 0.0, 8.6], [0.0, 2.19, 10.29], [1.89, 3.28, 10.85], [1.89, 1.09, 11.91], [1.89, 3.28, 13.27], [1.89, 1.09, 14.31], [0.0, 2.19, 14.87], [1.89, 1.09, 16.59], [0.0, 2.19, 17.14], [0.0, 0.0, 18.19], [0.0, 2.18, 19.56], [1.89, 3.25, 20.64], [1.89, 1.08, 21.17], [1.89, 3.23, 22.93], [1.89, 1.06, 23.47], [0.0, 2.27, 24.79], [0.0, 4.38, 6.97], [1.89, 5.46, 8.03], [1.89, 3.28, 8.6], [1.89, 5.47, 10.29], [-0.0, 6.56, 10.85], [0.0, 4.37, 11.91], [0.0, 6.56, 13.27], [0.0, 4.37, 14.31], [1.89, 5.46, 14.87], [0.0, 4.37, 16.59], [1.89, 5.46, 17.14], [1.89, 3.28, 18.19], [1.89, 5.45, 19.57], [-0.0, 6.54, 20.57], [0.0, 4.33, 21.18], [0.0, 6.51, 22.77], [0.0, 4.4, 23.46], [1.89, 5.51, 24.36], [1.9, 7.65, 6.97], [0.0, 8.74, 8.03], [0.0, 6.56, 8.6], [0.0, 8.74, 10.29], [3.79, 0.0, 10.85], [1.89, 7.65, 11.91], [1.89, 9.84, 13.27], [1.89, 7.65, 14.31], [0.0, 8.74, 14.87], [1.89, 7.65, 16.59], [0.0, 8.74, 17.14], [0.0, 6.56, 18.19], [-0.0, 8.74, 19.55], [-0.0, 0.02, 20.6], [1.89, 7.67, 21.14], [-0.0, 0.07, 22.89], [1.89, 7.62, 23.35], [-0.0, 8.61, 24.25], [1.9, 8.46, 37.82], [0.01, 2.82, 37.19], [0.01, 6.29, 37.01], [1.9, 0.56, 36.37], [1.9, 4.0, 36.51], [1.9, 8.06, 35.55], [1.9, 5.72, 34.82], [1.91, 9.87, 34.02], [0.01, 3.42, 34.07], [0.01, 7.62, 33.24], [1.91, 1.2, 33.31], [1.91, 5.29, 32.54], [1.91, 3.02, 31.78], [1.89, 7.07, 30.97], [0.0, 0.74, 31.06], [0.01, 4.86, 30.22], [-0.0, 8.3, 30.28], [1.9, 2.65, 29.45], [1.89, 0.35, 28.82], [1.89, 4.29, 27.72], [1.88, 7.7, 28.03], [-0.0, 1.99, 27.11], [0.0, 5.49, 27.1], [-0.0, 9.61, 26.62]], "largest_force_eV_per_A": 0.054}, "run_times": ["structure search with the learned potential PET-MAD and D3 (78 atoms): 152 s on 16 vCPUs (AMD EPYC).", "r²SCAN+rVV10 potentials and edges of a bulk crystal in our DFT code (6 atoms): 11 s on 16 vCPUs (AMD EPYC).", "HSE06 band edges of a bulk crystal in our DFT code (6 atoms): 9 s on 16 vCPUs (AMD EPYC).", "r²SCAN+rVV10 relaxation of a slab in our DFT code, 3 runs (24 to 78 atoms): 51 to 228 s each on 16 vCPUs (Intel Xeon).", "r²SCAN+rVV10 single point of a slab in our DFT code, 3 runs (24 to 78 atoms): 28 to 482 s each on 16 vCPUs (AMD EPYC, Intel Xeon)."]}